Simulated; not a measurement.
{"series": "Paramagnetic pairs with Al on a site of Zn in crystalline InGaZnO₄, with Ga and Zn ordered in rows, at the charge +1", "what_changes": "its partner (a small v is a vacancy)", "about": "These values are gathered from the members' own records, and the series may have further members that aren't given here. A pair of members is compared in the methods that have both. The methods disagree on it if two put it in opposite orders, each by more than any stated margin, and it's otherwise too close to tell if one is within that margin. Signs are counted likewise. A percentage is null where the mean size is within the margin. Agreement between methods doesn't show that they're right.", "quantities": [{"quantity": "the principal hyperfine coupling of ⁶⁹Ga, for the shell and along the axis where it's largest in HSE06, in MHz", "methods_and_checks": ["These are calculated by DFT in VASP, in HSE06, a dielectric-dependent PBE0, r²SCAN and PBEsol, all at HSE06's static structure, with no spin–orbit coupling. Even in the hybrids, a small isotropic part can be off by tens of per cent or more for that reason, as each record's tests on radicals show. Each cell has one k-point. For the same spin density a coupling goes as 1/S. Against measured couplings, HSE06's median error in size was 7% for nuclei other than transition-metal guests' own, which passed our check, and 39% for those, which missed it: d³ and d⁵ ions were too small, and the d⁷ and d⁸ ions of Co, Ni and Cu too large."], "members": [{"member": "Li_Zn, S = 1/2", "HSE06": -84.8, "DD-PBE0": -84.1, "r²SCAN": -82.5, "PBEsol": -69.9}, {"member": "N_O, S = 1/2", "note": "on site 3 of O's 4 kinds (2 Ga and 2 Zn at a mean 2.03 Å in the crystal)", "HSE06": -113.0, "DD-PBE0": -112.0, "r²SCAN": -116.0, "PBEsol": -102.0}], "agreement": {"margin": 1.0, "all methods": {"on_each_member's_sign": {"agree": 2, "disagree": 0}, "on_each_pair's_order": {"agree": 1, "disagree": 0}}, "DD-PBE0 against HSE06": {"on_each_member's_sign": {"agree": 2, "disagree": 0}, "on_each_pair's_order": {"agree": 1, "disagree": 0}, "mean_difference": 0.85, "mean_absolute_difference_as_percent_of_the_mean_size": 0.9, "mean_absolute_difference_in_changes_between_members_as_percent_of_their_mean_size": 1.1}, "r²SCAN against HSE06": {"on_each_member's_sign": {"agree": 2, "disagree": 0}, "on_each_pair's_order": {"agree": 1, "disagree": 0}, "mean_difference": -0.35, "mean_absolute_difference_as_percent_of_the_mean_size": 2.7, "mean_absolute_difference_in_changes_between_members_as_percent_of_their_mean_size": 18.8}, "PBEsol against HSE06": {"on_each_member's_sign": {"agree": 2, "disagree": 0}, "on_each_pair's_order": {"agree": 1, "disagree": 0}, "mean_difference": 12.9, "mean_absolute_difference_as_percent_of_the_mean_size": 13.1, "mean_absolute_difference_in_changes_between_members_as_percent_of_their_mean_size": 13.8}}}, {"quantity": "the principal hyperfine coupling of ¹¹⁵In, for the shell and along the axis where it's largest in HSE06, in MHz", "methods_and_checks": ["These are calculated by DFT in VASP, in HSE06, a dielectric-dependent PBE0, r²SCAN and PBEsol, all at HSE06's static structure, with no spin–orbit coupling. Even in the hybrids, a small isotropic part can be off by tens of per cent or more for that reason, as each record's tests on radicals show. Each cell has one k-point. For the same spin density a coupling goes as 1/S. Against measured couplings, HSE06's median error in size was 7% for nuclei other than transition-metal guests' own, which passed our check, and 39% for those, which missed it: d³ and d⁵ ions were too small, and the d⁷ and d⁸ ions of Co, Ni and Cu too large."], "members": [{"member": "Li_Zn, S = 1/2", "HSE06": -16.9, "DD-PBE0": -16.4, "r²SCAN": -17.1, "PBEsol": -19.9}, {"member": "N_O, S = 1/2", "note": "on site 3 of O's 4 kinds (2 Ga and 2 Zn at a mean 2.03 Å in the crystal)", "HSE06": -21.2, "DD-PBE0": -20.8, "r²SCAN": -16.4, "PBEsol": -4.65}], "agreement": {"margin": 1.0, "all methods": {"on_each_member's_sign": {"agree": 2, "disagree": 0}, "on_each_pair's_order": {"agree": 0, "disagree": 1}}, "DD-PBE0 against HSE06": {"on_each_member's_sign": {"agree": 2, "disagree": 0}, "on_each_pair's_order": {"agree": 1, "disagree": 0}, "mean_difference": 0.45, "mean_absolute_difference_as_percent_of_the_mean_size": 2.4, "mean_absolute_difference_in_changes_between_members_as_percent_of_their_mean_size": 2.3}, "r²SCAN against HSE06": {"on_each_member's_sign": {"agree": 2, "disagree": 0}, "on_each_pair's_order": {"agree": 0, "disagree": 0, "too_close_to_tell": 1}, "mean_difference": 2.3, "mean_absolute_difference_as_percent_of_the_mean_size": 13.1, "mean_absolute_difference_in_changes_between_members_as_percent_of_their_mean_size": 116.3}, "PBEsol against HSE06": {"on_each_member's_sign": {"agree": 2, "disagree": 0}, "on_each_pair's_order": {"agree": 0, "disagree": 1}, "mean_difference": 6.77, "mean_absolute_difference_as_percent_of_the_mean_size": 51.3, "mean_absolute_difference_in_changes_between_members_as_percent_of_their_mean_size": 454.7}}}, {"quantity": "the principal hyperfine coupling of ¹⁷O, for the shell and along the axis where it's largest in HSE06, in MHz", "methods_and_checks": ["These are calculated by DFT in VASP, in HSE06, a dielectric-dependent PBE0, r²SCAN and PBEsol, all at HSE06's static structure, with no spin–orbit coupling. Even in the hybrids, a small isotropic part can be off by tens of per cent or more for that reason, as each record's tests on radicals show. Each cell has one k-point. For the same spin density a coupling goes as 1/S. Against measured couplings, HSE06's median error in size was 7% for nuclei other than transition-metal guests' own, which passed our check, and 39% for those, which missed it: d³ and d⁵ ions were too small, and the d⁷ and d⁸ ions of Co, Ni and Cu too large."], "members": [{"member": "Li_Zn, S = 1/2", "HSE06": -301.0, "DD-PBE0": -301.0, "r²SCAN": -312.0, "PBEsol": -177.0}, {"member": "N_O, S = 1/2", "note": "on site 3 of O's 4 kinds (2 Ga and 2 Zn at a mean 2.03 Å in the crystal)", "HSE06": -24.4, "DD-PBE0": -24.4, "r²SCAN": -25.9, "PBEsol": -24.7}], "agreement": {"margin": 1.0, "all methods": {"on_each_member's_sign": {"agree": 2, "disagree": 0}, "on_each_pair's_order": {"agree": 1, "disagree": 0}}, "DD-PBE0 against HSE06": {"on_each_member's_sign": {"agree": 2, "disagree": 0}, "on_each_pair's_order": {"agree": 1, "disagree": 0}, "mean_difference": 0.0, "mean_absolute_difference_as_percent_of_the_mean_size": 0.0, "mean_absolute_difference_in_changes_between_members_as_percent_of_their_mean_size": 0.0}, "r²SCAN against HSE06": {"on_each_member's_sign": {"agree": 2, "disagree": 0}, "on_each_pair's_order": {"agree": 1, "disagree": 0}, "mean_difference": -6.25, "mean_absolute_difference_as_percent_of_the_mean_size": 3.8, "mean_absolute_difference_in_changes_between_members_as_percent_of_their_mean_size": 3.4}, "PBEsol against HSE06": {"on_each_member's_sign": {"agree": 2, "disagree": 0}, "on_each_pair's_order": {"agree": 1, "disagree": 0}, "mean_difference": 61.9, "mean_absolute_difference_as_percent_of_the_mean_size": 38.2, "mean_absolute_difference_in_changes_between_members_as_percent_of_their_mean_size": 44.9}}}, {"quantity": "the principal hyperfine coupling of ⁶⁷Zn, for the shell and along the axis where it's largest in HSE06, in MHz", "methods_and_checks": ["These are calculated by DFT in VASP, in HSE06, a dielectric-dependent PBE0, r²SCAN and PBEsol, all at HSE06's static structure, with no spin–orbit coupling. Even in the hybrids, a small isotropic part can be off by tens of per cent or more for that reason, as each record's tests on radicals show. Each cell has one k-point. For the same spin density a coupling goes as 1/S. Against measured couplings, HSE06's median error in size was 7% for nuclei other than transition-metal guests' own, which passed our check, and 39% for those, which missed it: d³ and d⁵ ions were too small, and the d⁷ and d⁸ ions of Co, Ni and Cu too large."], "members": [{"member": "Li_Zn, S = 1/2", "HSE06": -14.8, "DD-PBE0": -14.7, "r²SCAN": -16.8, "PBEsol": -16.8}, {"member": "N_O, S = 1/2", "note": "on site 3 of O's 4 kinds (2 Ga and 2 Zn at a mean 2.03 Å in the crystal)", "HSE06": -17.8, "DD-PBE0": -17.9, "r²SCAN": -20.8, "PBEsol": -15.7}], "agreement": {"margin": 1.0, "all methods": {"on_each_member's_sign": {"agree": 2, "disagree": 0}, "on_each_pair's_order": {"agree": 0, "disagree": 1}}, "DD-PBE0 against HSE06": {"on_each_member's_sign": {"agree": 2, "disagree": 0}, "on_each_pair's_order": {"agree": 1, "disagree": 0}, "mean_difference": 0.0, "mean_absolute_difference_as_percent_of_the_mean_size": 0.6, "mean_absolute_difference_in_changes_between_members_as_percent_of_their_mean_size": 6.7}, "r²SCAN against HSE06": {"on_each_member's_sign": {"agree": 2, "disagree": 0}, "on_each_pair's_order": {"agree": 1, "disagree": 0}, "mean_difference": -2.5, "mean_absolute_difference_as_percent_of_the_mean_size": 15.3, "mean_absolute_difference_in_changes_between_members_as_percent_of_their_mean_size": 33.3}, "PBEsol against HSE06": {"on_each_member's_sign": {"agree": 2, "disagree": 0}, "on_each_pair's_order": {"agree": 0, "disagree": 1}, "mean_difference": 0.05, "mean_absolute_difference_as_percent_of_the_mean_size": 12.6, "mean_absolute_difference_in_changes_between_members_as_percent_of_their_mean_size": 136.7}}}]}